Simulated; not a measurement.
{"formula": "Ca3Si9B36C", "space_group": "R3m", "property": "lattice thermal conductivity", "of": {"temperature_K": 300}, "method": {"name": "the phonons' Boltzmann equation with three-phonon, four-phonon and isotope scattering, and wave-like tunnelling between branches, on forces from r²SCAN", "program": "The DFT code, phono3py 4.13 and FourPhonon 1.3, with our own scripts for the force constants", "known_error": "In our test of r²SCAN near 300 K on 44 crystals that are bonded in three dimensions, it lay typically 13% above single crystals' measured values and 50% above polycrystals', and one in ten was off by a factor of 2."}, "notes": ["The conductivity is a mean over directions, for the perfect lattice as it is at 0 K, whether or not that survives to this temperature.", "The force constants were fitted to the forces in 48 randomly displaced supercells, with Born charges found by perturbation theory with r²SCAN.", "The strongest bonds set the cubic forces' share, which says little of a loosely held atom.", "The carriers' medians are weighted by the heat that each mode carries, and that of the free path needn't be the product of the other two. These medians follow whichever modes still carry the heat, so more scattering can raise them.", "Branches are counted from the lowest at each wavevector.", "The phonons' mesh has 225 wavevectors, and a listed mode's share of the heat is that of all its equivalent wavevectors together. The modes nearest Γ also stand for the longer waves that the mesh misses, so their shares, and those of the lowest frequencies, depend on the mesh.", "Tunnelling between branches is in the conductivity, and is left out of the shares of the heat and of the medians.", "The crystal is taken as perfectly ordered, and any mixing of its elements on one kind of site, as in a solid solution, would usually lower the conductivity, and greatly if their masses differ widely.", "Wavevectors q are in the reciprocal axes of the conventional cell.", "The remaining notes are on the crystal's structure and ground state.", "The gap in r²SCAN is typically 20 to 30% too narrow, by our tests."], "values": {"conductivity_W_per_m_K": 35, "conductivity_by_axis_W_per_m_K": {"a": 36, "b": 36, "c": 34}, "isotopically_pure_conductivity_W_per_m_K": 37, "conductivity_in_100_nm_grains_W_per_m_K": 9.9, "frequency_below_which_heat_is_carried_in_100_nm_grains_cm-1": {"50%": 144, "90%": 318}, "percent_of_heat_by_the_lowest_three_branches_in_100_nm_grains": 63, "lattice_thermal_diffusivity_mm2_per_s": 16, "isochoric_heat_capacity_MJ_per_m3_K": 2.18, "heat_carriers": {"median_free_path_nm": 420, "median_speed_km_per_s": 7.0, "median_lifetime_ps": 52, "percent_of_heat_capacity_that_carries_half_the_heat": 0.34}, "frequency_below_which_heat_is_carried_cm-1": {"50%": 104, "90%": 239}, "percent_of_heat_by_frequency_cm-1": {"0 to 100": 48, "100 to 150": 35, "150 to 200": 6, "200 to 250": 2, "250 to 300": 5, "over 300": 4}, "percent_of_heat_by_branch": {"1": 30, "2": 29, "3": 29, "4": 0, "5": 0, "6": 0, "7 to 147": 12}, "modes_that_carry_the_most_heat": [{"branch": 3, "at": "q = (1/5, 0, 0)", "equivalent_wavevectors": 6, "frequency_cm-1": 94, "speed_km_per_s": 12, "lifetime_ps": 60, "percent_of_heat": 9.9}, {"branch": 2, "at": "q = (1/5, 0, 0)", "equivalent_wavevectors": 6, "frequency_cm-1": 61, "speed_km_per_s": 7.7, "lifetime_ps": 85, "percent_of_heat": 6.0}, {"branch": 1, "at": "q = (1/5, 0, 0)", "equivalent_wavevectors": 6, "frequency_cm-1": 55, "speed_km_per_s": 7.2, "lifetime_ps": 97, "percent_of_heat": 6.0}, {"branch": 3, "at": "q = (1/5, 0, 1/3)", "equivalent_wavevectors": 6, "frequency_cm-1": 113, "speed_km_per_s": 10, "lifetime_ps": 54, "percent_of_heat": 5.6}, {"branch": 3, "at": "q = (0, 1/5, 1/3)", "equivalent_wavevectors": 6, "frequency_cm-1": 120, "speed_km_per_s": 11, "lifetime_ps": 38, "percent_of_heat": 4.6}, {"branch": 3, "at": "q = (0, 0, 1/3)", "equivalent_wavevectors": 2, "frequency_cm-1": 80, "speed_km_per_s": 12, "lifetime_ps": 87, "percent_of_heat": 4.3}, {"branch": 2, "at": "q = (0, 1/5, 1/3)", "equivalent_wavevectors": 6, "frequency_cm-1": 78, "speed_km_per_s": 7.4, "lifetime_ps": 78, "percent_of_heat": 4.2}, {"branch": 1, "at": "q = (1/5, 0, 1/3)", "equivalent_wavevectors": 6, "frequency_cm-1": 80, "speed_km_per_s": 7.4, "lifetime_ps": 70, "percent_of_heat": 3.7}], "heat_capacity_weighted_anharmonic_linewidth_percent_of_frequency": 0.27, "cubic_forces_at_classical_thermal_displacements_percent_of_harmonic": 12, "four_phonon_percent_of_heat_carrying_phonons_scattering": 1, "tunnelling_percent_of_conductivity": 1}, "structure": {"cell": {"a": 10.146, "c": 16.558}, "sites": [["Ca", "9b", 0.1661, 0.8339, 0], ["Si", "3a", 0, 0, 0.0945], ["Si", "3a", 0, 0, 0.2364], ["Si", "3a", 0, 0, 0.7116], ["Si", "9b", 0.1325, 0.8675, 0.2728], ["Si", "9b", 0.1999, 0.8001, 0.7288], ["B", "9b", 0.0858, 0.9142, 0.5632], ["B", "9b", 0.1432, 0.8568, 0.3982], ["B", "9b", 0.1855, 0.8145, 0.6034], ["B", "9b", 0.2366, 0.7634, 0.4367], ["B", "18c", 0.0007, 0.1783, 0.8642], ["B", "18c", 0.0069, 0.2952, 0.5518], ["B", "18c", 0.0393, 0.3631, 0.4505], ["B", "18c", 0.1603, 0.4908, 0.1356], ["C", "3a", 0, 0, 0.6006]], "relaxed_in": "r²SCAN", "starting_structure": "a guess, made by putting other elements into another crystal's structure, and relaxing or resizing it with learned potentials"}, "ground_state": {"method": "r²SCAN", "program": "dft", "energy_above_hull_meV_per_atom": 0, "magnetic_order": "none"}, "notes_on_the_results": {"notes": ["The conductivity would be 2% higher without four-phonon scattering, and unchanged in the relaxation-time approximation.", "Our own correction for the longest sound waves, which phono3py's mesh samples poorly, gives 22% of the conductivity.", "The grains' walls are taken to scatter every phonon. The conductivity in grains includes 0.42 W/(m K) of tunnelling, which was calculated again with the walls' scattering added to the modes' widths.", "By the fitted force constants, the lowest optical mode at Γ is 171 cm⁻¹, moving the atoms mostly perpendicular to c, with 84% of its kinetic energy on Ca and 12% on Si; and the lowest mode of the waves that double the cell, at q = (0, 1/2, 1), is 138 cm⁻¹, moving the atoms mostly perpendicular to c, with 63% of its kinetic energy on Ca, 22% on B and 15% on Si. A mode can be low because its atoms are heavy, so these shares needn't show which atom is held most loosely.", "A separate calculation of its harmonic spectrum, by frozen waves, found no imaginary mode at its own wavevectors."]}, "run_times": {"this_property": ["Drawing of randomly displaced supercells: 6 s on 4 vCPUs (Intel Xeon).", "r²SCAN single point, 52 runs: from 9 s (147 atoms, 4 k-points) to 1.9 min (245 atoms, 12 k-points) on 16 vCPUs, summing to 22 min.", "r²SCAN DFPT permittivity and Born charges with their ground state (49 atoms, 50 k-points, further k-points of its own for the field's response): 77 s on 16 vCPUs (Intel Xeon).", "phono3py and FourPhonon, phonon Boltzmann transport with three-phonon scattering and randomly sampled four-phonon processes, after a fit of force constants to given forces (49 atoms, 225 three-phonon q-points): 22 min on 16 vCPUs (Intel Xeon).", "Together these used 12 vCPU-hours."]}}